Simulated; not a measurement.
{"property": "the segregation of a surface solute to a step, and its effect on the step's energy", "crystal": "fcc Cu", "terrace": "(111)", "step": "the B step (close-packed, with a triangular microfacet)", "guest": "Sn", "series": ["Solutes at the B step (close-packed, with a triangular microfacet) on Cu(111), by the guest", "Sn as a solute at steps, by the surface and its step"], "method": "Plane-wave PAW DFT in VASP 6.6.1, in r²SCAN+rVV10, PBEsol and RPBE, with the datasets Cu and Sn_d (made for PBE), a cutoff of 400 eV and 0.3 eV of first-order Methfessel–Paxton smearing, from which the energies are extrapolated to none. In rVV10, b is 11.95. PBEsol relaxed the atoms, keeping their symmetry, until no force passed 0.020 eV/Å, with rough real-space projectors and 8 k-points in the whole zone. Each method's energy is a single point on that structure, stretched to the method's own bulk lattice, on 40 k-points in PBEsol and as dense a mesh in the others. The runs have no spin. There is no spin–orbit, zero-point or thermal term. No reconstruction was tried, though some real faces and edges have one. The slab is a (332) vicinal face of 81 atoms, about 5 layers thick with its lowest 39 atoms held, whose terraces are 11.7 Å wide. It has one guest in each 7.6 Å along the steps. The k-mesh is about 1.4 times as dense each way as our usual one. All sites share that cell and k-mesh, and the single points have a dipole correction.", "definitions": "The guest took the place of one Cu atom in the top layer: in the terrace's middle, in the step's edge, or in its foot, which is the lower terrace's first bare row. It was also added against the step, where the next row would begin, and in each sort of hollow in the terrace's middle. Those slabs have one more Cu atom, which is counted at the bulk metal's energy, as if it came from a kink. Deeper sites, kinks and pairs of guests weren't tried, and any of them may lie lower. The binding is the lowest energy in the terrace's middle less the lowest at the step, so a positive one means that the guest gathers at steps. The ratio of occupancies is the Boltzmann factor of that alone, for dilute guests in equilibrium. The change in the step's energy is for moving one guest from the terraces to each 7.6 Å of step. Distances are PBEsol's, with the edge and the terrace's plane taken at the unrelaxed sites, and neighbours' coordinates are along the step, across it towards the lower terrace, and up from the terrace. A change in the work function is from the clean slab's, is converged only to about 0.04 eV, and is left out where a run's density hadn't settled enough for that.", "known_errors": "This method missed our check against 30 observations of whether a guest gathers at steps, which asked it to beat always guessing steps. The sign of r²SCAN+rVV10's binding was right in 27 of the 29 that it was run on, and PBEsol's and RPBE's in 28 of 30, exactly as many as by that guess. Every wrong sign was that of a binding within about 0.06 eV of zero, and r²SCAN+rVV10's for Fe in Pt compared unlike magnetic states. The test is weak: only two of the observed guests stay on terraces, several were seen as rows and not as single atoms, and it doesn't test the binding's size. Those counts are for our usual k-mesh. On a denser one, r²SCAN+rVV10's binding of S on Cu(100) goes from just under zero to 0.02 eV, which makes that sign wrong too. The cell's size is the largest numerical error that we found. In PBEsol tests of guests on Cu, Mo and Ru, terraces about 1.5 times as wide moved the binding by 0.01 to 0.12 eV, which is 5 to 40% of those over 0.1 eV. From five to seven layers, that of Cu in Mo ranged from 0.30 to 0.35 eV. From five to eight, that of In in Cu fell from 0.13 to 0.09 eV, though on a denser k-mesh only from 0.11 to 0.10. Denser meshes moved four guests' bindings by at most 0.02 eV (17%), but that of S on a thinner slab of Cu(100) from 0.03 to 0.06 eV. For 40 guests on Cu and Ag that we chose for their sensitivity to the mesh, one 1.4 times as dense each way as our usual one moved the bindings by a median of 0.03 eV and by at most 0.05 eV, and those over 0.1 eV by 4 to 30%. On Al, a mesh 1.7 times as dense each way as our usual one moved them by up to 0.05 eV, which took that of Ag from 0.25 to 0.20 eV (20%). Relaxing in each method moved those of In and O on Cu, which have no spin, by under 0.01 eV (5%). In r²SCAN+rVV10 it lowered that of Mo in Cu, whose moment differs between methods, by 0.03 eV (19%). Randomly moved starts found no lower site in four cases.", "binding_to_the_step_eV": {"r²SCAN+rVV10": 0.2, "PBEsol": 0.19, "RPBE": 0.15}, "agreement": "The methods agree on its sign, and their range is 28% of their mean.", "energies_relative_to_that_in_the_terrace_eV": {"in the edge": {"r²SCAN+rVV10": -0.2, "PBEsol": -0.19, "RPBE": -0.15}, "in the foot": {"r²SCAN+rVV10": 0.91, "PBEsol": 0.81, "RPBE": 0.68}, "added against the step": {"r²SCAN+rVV10": 0.1, "PBEsol": 0.12, "RPBE": 0.12}, "added on the terrace": {"r²SCAN+rVV10": 0.82, "PBEsol": 0.85, "RPBE": 0.68}}, "lowest_at_the_step": {"r²SCAN+rVV10": "in the edge", "PBEsol": "in the edge", "RPBE": "in the edge"}, "check_of_the_k_mesh": "On the relaxations' mesh, which is about 2.1 times as coarse each way, PBEsol's binding changes by -199 meV (106%), and its energies relative to the terrace by up to 199 meV.", "log10_of_the_ratio_of_the_best_step_site's_occupancy_to_the_best_terrace_site's": {"25 °C": {"r²SCAN+rVV10": 3.4, "PBEsol": 3.2, "RPBE": 2.5}, "200 °C": {"r²SCAN+rVV10": 2.1, "PBEsol": 2.0, "RPBE": 1.6}, "400 °C": {"r²SCAN+rVV10": 1.5, "PBEsol": 1.4, "RPBE": 1.1}}, "change_in_the_step's_energy_at_this_coverage_meV_per_ang": {"r²SCAN+rVV10": -26, "PBEsol": -25, "RPBE": -19}, "clean_step_energy_from_thicker_slabs_meV_per_ang": {"r²SCAN+rVV10": 125, "PBEsol": 119, "RPBE": 84}, "sites": [{"site": 1, "place": "in the terrace", "nearest_atoms": "6 Cu of the terrace at 2.62 Å and 3 Cu beneath the surface at 2.97 Å", "above_the_terrace's_plane_ang": 0.52, "energy_relative_to_that_in_the_terrace_eV": {"r²SCAN+rVV10": 0.0, "PBEsol": 0.0, "RPBE": 0.0}, "neighbours_from_the_guest_ang": ["Cu 2.56 0.00 -0.55", "Cu -2.56 0.00 -0.55", "Cu 1.28 -2.22 -0.52", "Cu -1.28 -2.22 -0.52", "Cu 1.28 2.21 -0.57", "Cu -1.28 2.21 -0.57", "Cu 1.25 0.70 -2.60", "Cu -1.25 0.70 -2.60", "Cu 0.00 -1.48 -2.58"]}, {"site": 2, "place": "in the edge", "nearest_atoms": "2 Cu of the edge at 2.60 Å, 2 Cu of the terrace at 2.71 Å, 2 Cu of the foot at 2.72 Å and 1 Cu beneath the surface at 2.84 Å", "beyond_the_edge_ang": 0.13, "above_the_edge_ang": 0.25, "energy_relative_to_that_in_the_terrace_eV": {"r²SCAN+rVV10": -0.2, "PBEsol": -0.19, "RPBE": -0.15}, "change_in_the_work_function_eV": {"PBEsol": 0.0}, "neighbours_from_the_guest_ang": ["Cu 2.56 -0.22 -0.37", "Cu -2.56 -0.22 -0.37", "Cu -1.27 -2.37 -0.31", "Cu 1.27 -2.37 -0.31", "Cu -1.26 0.67 -2.31", "Cu 1.26 0.67 -2.31", "Cu 0.00 -1.56 -2.36"]}, {"site": 3, "place": "in the foot", "nearest_atoms": "2 Cu of the terrace at 2.54 Å, 2 Cu of the edge at 2.55 Å, 2 Cu of the foot at 2.58 Å and 5 Cu beneath the surface at 2.72 to 2.84 Å", "beyond_the_edge_ang": 0.93, "above_the_edge_ang": -1.8, "energy_relative_to_that_in_the_terrace_eV": {"r²SCAN+rVV10": 0.91, "PBEsol": 0.81, "RPBE": 0.68}, "neighbours_from_the_guest_ang": ["Cu 1.31 2.16 -0.29", "Cu -1.31 2.16 -0.29", "Cu 1.32 -1.16 1.85", "Cu -1.32 -1.16 1.85", "Cu 2.57 -0.13 -0.20", "Cu -2.57 -0.13 -0.20", "Cu 1.28 0.54 -2.34", "Cu -1.28 0.54 -2.34", "Cu 1.28 -2.42 -0.29", "Cu -1.28 -2.42 -0.29", "Cu 0.00 -1.65 -2.32"]}, {"site": 4, "place": "added against the step", "nearest_atoms": "2 Cu of the terrace at 2.63 Å, 2 Cu of the edge at 2.65 Å and 1 Cu of the foot at 2.70 Å", "beyond_the_edge_ang": 2.24, "above_the_edge_ang": 0.11, "energy_relative_to_that_in_the_terrace_eV": {"r²SCAN+rVV10": 0.1, "PBEsol": 0.12, "RPBE": 0.12}, "neighbours_from_the_guest_ang": ["Cu -1.28 0.73 -2.17", "Cu 1.28 0.73 -2.17", "Cu -1.27 -2.33 -0.19", "Cu 1.27 -2.33 -0.19", "Cu 0.00 -1.50 -2.24"]}, {"site": 5, "place": "added on the terrace, in an hcp hollow", "nearest_atoms": "3 Cu of the terrace at 2.54 to 2.64 Å", "above_the_terrace's_plane_ang": 2.03, "energy_relative_to_that_in_the_terrace_eV": {"r²SCAN+rVV10": 0.82, "PBEsol": 0.85, "RPBE": 0.68}, "neighbours_from_the_guest_ang": ["Cu -1.32 -0.54 -2.11", "Cu 1.32 -0.54 -2.11", "Cu 0.00 1.66 -2.05"]}, {"site": 6, "place": "added on the terrace, in an fcc hollow", "nearest_atoms": "3 Cu of the terrace at 2.56 to 2.57 Å", "above_the_terrace's_plane_ang": 2.02, "energy_above_this_place's_lowest_in_the_relaxations_eV": {"PBEsol": 0.02}}], "clean_slab_in_PBEsol": {"work_function_eV": 4.75, "atom_of_the_terrace": {"neighbours_within_3.0_ang": 9, "filled_d_states'_centre_relative_to_the_Fermi_level_eV": -2.59}, "atom_of_the_foot": {"neighbours_within_3.0_ang": 11, "filled_d_states'_centre_relative_to_the_Fermi_level_eV": -2.82}, "atom_of_the_edge": {"neighbours_within_3.0_ang": 7, "filled_d_states'_centre_relative_to_the_Fermi_level_eV": -2.44}}, "bulk_lattices_ang": {"r²SCAN+rVV10": {"a": 3.571}, "PBEsol": {"a": 3.57}, "RPBE": {"a": 3.677}}, "doubts": ["Some of these results are doubtful; see the notes after them."], "notes_on_the_results": {"doubts": ["The binding is unusually sensitive to the k-mesh."]}, "run_times": ["r²SCAN+rVV10 fit of a bulk lattice, in VASP (1 atoms): 269 s on 16 vCPUs (AMD EPYC).", "PBEsol fit of a bulk lattice, in VASP (1 atoms): 50 s on 16 vCPUs (AMD EPYC).", "RPBE fit of a bulk lattice, in VASP (1 atoms): 55 s on 16 vCPUs (AMD EPYC).", "PBEsol relaxation of a slab, in VASP (27 atoms): 444 s on 16 vCPUs (AMD EPYC).", "PBEsol relaxation of a slab, in VASP, 6 runs (81 to 82 atoms): 612 to 1,440 s each on 32 vCPUs (AMD EPYC, Intel Xeon).", "PBEsol single point of a slab, in VASP, 6 runs (81 to 82 atoms): 1,003 to 1,725 s each on 32 vCPUs (AMD EPYC, Intel Xeon).", "r²SCAN+rVV10 single point of a slab, in VASP, 5 runs (81 to 82 atoms): 2,882 to 4,791 s each on 32 vCPUs (AMD EPYC, Intel Xeon).", "RPBE single point of a slab, in VASP, 5 runs (81 to 82 atoms): 932 to 1,889 s each on 32 vCPUs (AMD EPYC, Intel Xeon)."]}